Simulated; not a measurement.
{"formula": "Ba2Ir4Sn5", "space_group": "Cmcm", "property": "orbital make-up of the electronic states", "method": {"name": "r²SCAN, with Löwdin's projections of the states", "program": "our DFT code", "known_error": "In our tests on 61 crystals, our DFT code and VASP agreed within 0.05 eV on a centre and 1 point on a share nine times in ten, but another choice of orbitals often changes a share by 10 to 60% of itself, and typically moves a centre by 0.1 eV, or by 0.3 for an early metal's d and 0.7 for a metal's p."}, "notes": ["Our DFT code projects the states on free atoms' orbitals, made orthogonal by Löwdin's method, and our own script averages over energy, so counts and shares are approximate.", "A shell's centre is the mean energy of the middle 80% of its filled states, over all its element's atoms, and its marks are the means around their 10% and 90% points. Its count includes its share of the bonds, so a formally empty shell has one too.", "Energies are from the valence-band top, and states are counted down to −12 eV, or −17 for Ba 5p, Sn 5s and Sn 5p. A shell may have gaps between its marks, so its centre is a mean and needn't be a level. Weight in a distant band can pull a mark far out, and the centre too.", "The shares of the highest filled and the lowest empty state are means over any states that are degenerate with them. Those within 0.3 eV can differ, since a flatter band nearby can outweigh that state.", "The rest of the states lies in shells that aren't named, such as most elements' outer s, or in no orbital, as between the atoms. Most metals' empty p shells aren't projected on, so their neighbours' counts and shares take in part of that weight.", "The empty d shell of Ba is projected on for the shares, and not for the counts.", "The d shell of Ba is wide enough to take in part of the neighbours' states, so its weight in the filled states can be too high.", "These states are calculated without spin–orbit coupling, which would split Ba 5p, Ir 5d and Sn 5p.", "The remaining notes are on the crystal's structure and ground state.", "In an intermetallic compound, boride, carbide or silicide of a transition metal, the gap in r²SCAN can be too wide as well as too narrow."], "caution": "The crystal's structure or ground state is in some doubt; see the notes after the results.", "values": {"filled_shells": {"Ba 5p": {"electrons_per_atom": 6.0, "centre_eV": -14.11, "lower_mark_eV": -14.6, "upper_mark_eV": -13.7}, "Ir 5d": {"electrons_per_atom": 8.2, "centre_eV": -2.85, "lower_mark_eV": -5.2, "upper_mark_eV": -1.3}, "Sn 5s": {"electrons_per_atom": 1.5, "centre_eV": -7.87, "lower_mark_eV": -10.0, "upper_mark_eV": -3.2}, "Sn 5p": {"electrons_per_atom": 2.9, "centre_eV": -3.31, "lower_mark_eV": -7.1, "upper_mark_eV": -0.9}}, "shares_within_0.3_eV_of_the_valence_band_top_percent": {"Sn 5p": 37, "Ir 5d": 33, "Ba 5d": 19, "Sn 5s": 3, "the rest": 8}, "shares_within_0.3_eV_of_the_conduction_band_bottom_percent": {"Ir 5d": 49, "Sn 5p": 29, "Ba 5d": 17, "Sn 5s": 1, "the rest": 4}, "shares_of_the_highest_filled_state_percent": {"Sn 5p": 37, "Ir 5d": 30, "Ba 5d": 22, "Sn 5s": 2, "the rest": 9}, "shares_of_the_lowest_empty_state_percent": {"Ir 5d": 49, "Sn 5p": 25, "Ba 5d": 21, "the rest": 5}}, "structure": {"cell": {"a": 12.046, "b": 7.206, "c": 12.353}, "sites": [["Ba", "8e", 0.202, 0, 0], ["Ir", "8f", 0, 0.3085, 0.1395], ["Ir", "8g", 0.1171, 0.646, 0.25], ["Sn", "4c", 0, 0.9798, 0.25], ["Sn", "8f", 0, 0.3342, 0.5695], ["Sn", "8g", 0.1939, 0.304, 0.25]], "relaxed_in": "r²SCAN", "starting_structure": "a guess, made by putting other elements into another crystal's structure, and relaxing or resizing it with learned potentials"}, "ground_state": {"method": "r²SCAN", "program": "our DFT code", "energy_above_hull_meV_per_atom": 0, "magnetic_order": "none"}, "notes_on_the_results": {"notes": ["The highest energy at which Ba 5p holds most of the states is −13.78 eV, and the next band begins 2.75 eV above that.", "The remaining notes are on the crystal's structure and ground state.", "The ground state's band edges weren't searched for again with spin–orbit coupling, so its gap with that may be too wide."]}, "run_times": {"this_property": ["Our DFT code, r²SCAN single point with density of states, 2 runs (22 atoms, 75 k-points, 405-point k-mesh for the density of states): 57 s to 1.8 min each on 16 vCPUs.", "Of these, the runs added for the analysis of the shells (methods run: r²SCAN) used 15 vCPU-minutes.", "Of these, the runs added for the analysis of the band edges (methods run: r²SCAN) used 29 vCPU-minutes.", "A calculation may also rest on runs that weren't added for it."]}}